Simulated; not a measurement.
{"property": "how strain changes a point defect's energies", "host": "bixbyite Y2O3", "formula": "Y2O3", "defect": "a vacancy of O paired with a vacancy of O", "symbol": "v_O–v_O", "method": "Plane-wave PAW DFT, in a supercell of 160 sites with one k-point away from Γ, Gaussian smearing of 0.01 eV and no symmetry, at 0 K and without vibrations, dispersion or spin–orbit coupling. Each charge starts from its own lowest site, structure and spin, which a search of many sites, rebonded shapes and random moves had found in r²SCAN and HSE06, without strain and with an older build. HSE06 relaxed the atoms to 0.005 eV/Å without strain, and to 0.01 at each strain of the series. DD-r²SCAN and r²SCAN each moved the atoms again, without strain. Each method has its own lattice and elastic constants, and its cutoff's middle is 510 eV in HSE06, 570 eV in DD-r²SCAN and 570 eV in r²SCAN. DD-r²SCAN is a dielectric-dependent global hybrid on r²SCAN, whose 26.7% of exact exchange is the inverse of r²SCAN's optical permittivity. Each relaxed cell was searched for lower electronic states, with an open shell's net spin held. A strained one starts from the unstrained structure and magnetic order, so another form may come lower under strain. Dipoles come from the stress less the perfect supercell's, averaged over the defect's own symmetry. Charged formation energies have Kumagai and Oba's correction, with r²SCAN's static permittivity and its slope in the strain. Their dipoles take the band edge's own slope, in place of the program's estimated offset.", "known_error": "Against measurements, and as a share of their mean size, HSE06 missed the volumes of 12 dopants in Si, Ge, GaAs and diamond by 20% on average, the pressure shifts of 16 levels in Si, Ge, GaAs and InP by 19%, and the traceless dipoles of 6 defects in Si and diamond by 26%, with every clear sign right. Most of those levels' shifts are largely the band's own. No other host was checked, and so no oxide or nitride.", "definitions": "Strain and stress are positive in tension. The conventional cell's a lies along x and its b in the plane of x and y, and tensors are listed as xx, yy, zz, yz, xz and xy. The elastic dipole is minus the formation energy's slope in the strain, with the atoms' chemical potentials fixed. The relaxation volume is that energy's slope in the pressure, where 1 Å³ is 6.24 meV/GPa. It's the crystal's change of volume at a fixed number of sites. An atom's listed neighbours are only its nearest, and may leave out bonds that are over about a tenth longer. So these volumes and the series leave out the new site that a vacancy's atom may take elsewhere, which its formation volume and enthalpy would include. A charged defect's values depend on where its electrons go, and have the Fermi level tied to the valence band's top unless they name the conduction band. Where a strain splits either edge, dipoles and slopes take its mean, while the series takes the highest valence state and the lowest conduction one. Under biaxial strain the crystal is a film on the named plane with a free face, and under uniaxial stress a bar along the named direction with free sides, both by linear elasticity. Planes or directions that are alike in HSE06 are listed apart where another method tells them apart. They may be alike only by chance. Otherwise that method's state has less symmetry, or a slight distortion was averaged away in HSE06, and then which of them is singled out is arbitrary. Slopes are for the printed orientation under each equivalent plane or direction. The series takes at each sign the one that lowers the energy most, as if the defect could turn. Each charge is oriented and turned by itself, so the difference of two charges' printed slopes needn't be a level's. The values hold only for the printed form and its copies under the host's symmetry. Any form on an unlike site or along an unlike bond wasn't strained, though it can lie close in energy and have slopes of the other sign.", "notes": ["By the search it can also take the charge +2, +3 and +4, at which it wasn't strained.", "All the methods share a supercell and k-point that needn't have the host's symmetry. Where an unpaired electron has nearly equal orbitals to choose from, that can pick one or turn the dipole.", "In DD-r²SCAN the program doubted the state or energy of the charge 0 (replaced_spins).", "In r²SCAN the program doubted the state or energy of the charge 0 (replaced_spins)."], "host_crystal": {"space_group": "Ia-3", "a_b_c_Å": {"HSE06": [10.587, 10.587, 10.587], "DD-r²SCAN": [10.566, 10.566, 10.566], "r²SCAN": [10.609, 10.609, 10.609]}, "volume_per_atom_Å3": {"HSE06": 14.83, "DD-r²SCAN": 14.75, "r²SCAN": 14.93}, "bulk_modulus_GPa": {"HSE06": 149, "DD-r²SCAN": 156, "r²SCAN": 149}, "elastic_constants_in_HSE06_GPa": {"C11": 226, "C12": 110, "C44": 76}, "band_gap_eV": {"HSE06": 5.69, "DD-r²SCAN": 6.87, "r²SCAN": 4.67}, "gap_under_pressure_meV_per_GPa": {"HSE06": 28.9, "DD-r²SCAN": 29.2, "r²SCAN": 27.2}, "dipole_to_add_per_unit_charge_for_the_conduction_band_in_HSE06_eV": [4.3, 4.3, 4.3, 0.0, 0.0, 0.0]}, "states": [{"charge": 1, "net_spin_μB": 1, "structure_in_HSE06": {"point_group_within_0.04_Å": "2", "in_words": "A site of O, which in the perfect crystal has 4 neighbours at a mean 2.28 Å, is empty, with 4 Y at 2.33 to 2.41 Å from its middle. A second has the same distances. The largest moments, in μB, are 0.19 on Y, 0.14 on Y, 0.14 on Y and 0.11 on Y.", "nearest_atoms_Å": ["Y 0.00 1.73 0.00", "Y 0.07 -1.42 2.67", "Y -0.07 -1.42 -2.67", "Y 2.70 -1.43 -0.28", "Y -2.70 -1.43 0.28", "Y -2.35 1.30 2.71", "Y 2.35 1.30 -2.71"]}, "elastic_dipole_eV": {"HSE06": [1.3, 2.7, 0.9, 0.0, 1.8, 0.0], "DD-r²SCAN": [1.3, 2.9, 1.0, 0.0, 1.9, 0.0], "r²SCAN": [1.3, 2.6, 1.0, 0.0, 1.8, 0.0]}, "relaxation_volume_Å3": {"HSE06": 1.7, "DD-r²SCAN": 1.8, "r²SCAN": 1.8}, "relaxation_volume_with_the_Fermi_level_at_the_conduction_band_Å3": {"HSE06": 6.4, "DD-r²SCAN": 6.4, "r²SCAN": 6.1}, "slopes_of_the_formation_energy": {"meV_per_%_of_biaxial_strain": {"(0 0 1)": {"HSE06": -31, "DD-r²SCAN": -32, "r²SCAN": -29}, "(0 1 0)": {"HSE06": 5, "DD-r²SCAN": 6, "r²SCAN": 3}, "(1 0 0)": {"HSE06": -24, "DD-r²SCAN": -25, "r²SCAN": -23}}, "meV_per_%_of_strain_under_uniaxial_stress": {"[1 1 0], [1 -1 0]": {"HSE06": -12, "DD-r²SCAN": -13, "r²SCAN": -12}, "[1 0 -1]": {"HSE06": 23, "DD-r²SCAN": 25, "r²SCAN": 22}, "[1 0 1]": {"HSE06": -20, "DD-r²SCAN": -20, "r²SCAN": -20}, "[0 1 -1], [0 1 1]": {"HSE06": -10, "DD-r²SCAN": -10, "r²SCAN": -9}}}}, {"charge": 0, "net_spin_μB": 0, "structure_in_HSE06": {"point_group_within_0.1_Å": "2", "in_words": "A site of O, which in the perfect crystal has 4 neighbours at a mean 2.28 Å, is empty, with 4 Y at 2.29 to 2.37 Å from its middle. A second has the same distances.", "nearest_atoms_Å": ["Y 0.00 1.67 0.00", "Y 0.04 -1.39 2.64", "Y -0.04 -1.39 -2.64", "Y 2.68 -1.40 -0.29", "Y -2.68 -1.41 0.29", "Y -2.34 1.28 2.68", "Y 2.34 1.28 -2.68"]}, "elastic_dipole_eV": {"HSE06": [2.6, 2.2, 1.1, 0.0, 0.2, 0.0], "DD-r²SCAN": [3.0, 2.7, 1.2, 0.0, 0.8, 0.0], "r²SCAN": [2.8, 2.4, 1.1, 0.0, 0.7, 0.0]}, "relaxation_volume_Å3": {"HSE06": 2.2, "DD-r²SCAN": 2.3, "r²SCAN": 2.2}, "slopes_of_the_formation_energy": {"meV_per_%_of_biaxial_strain": {"(0 0 1)": {"HSE06": -38, "DD-r²SCAN": -45, "r²SCAN": -40}, "(0 1 0)": {"HSE06": -16, "DD-r²SCAN": -15, "r²SCAN": -15}, "(1 0 0)": {"HSE06": -8, "DD-r²SCAN": -9, "r²SCAN": -7}}, "meV_per_%_of_strain_under_uniaxial_stress": {"[1 1 0], [1 -1 0]": {"HSE06": -15, "DD-r²SCAN": -18, "r²SCAN": -16}, "[1 0 -1]": {"HSE06": -4, "DD-r²SCAN": 4, "r²SCAN": 2}, "[1 0 1]": {"HSE06": -9, "DD-r²SCAN": -16, "r²SCAN": -14}, "[0 1 -1], [0 1 1]": {"HSE06": -3, "DD-r²SCAN": -4, "r²SCAN": -3}}}}, {"charge": -1, "net_spin_μB": 1, "structure_in_HSE06": {"point_group_within_0.04_Å": "2", "in_words": "A site of O, which in the perfect crystal has 4 neighbours at a mean 2.28 Å, is empty, with 4 Y at 2.24 to 2.35 Å from its middle. A second has the same distances. The largest moments, in μB, are 0.31 on Y, 0.11 on Y and 0.11 on Y.", "nearest_atoms_Å": ["Y 0.00 1.61 0.00", "Y 0.07 -1.35 2.61", "Y -0.07 -1.35 -2.61", "Y 2.65 -1.38 -0.27", "Y -2.65 -1.38 0.27", "Y -2.33 1.27 2.67", "Y 2.33 1.27 -2.67"]}, "elastic_dipole_eV": {"HSE06": [4.5, 4.6, 2.9, 0.0, 0.9, 0.0], "DD-r²SCAN": [4.7, 5.0, 3.1, 0.0, 0.9, 0.0], "r²SCAN": [4.5, 4.5, 2.9, 0.0, 0.8, 0.0]}, "relaxation_volume_Å3": {"HSE06": 4.3, "DD-r²SCAN": 4.4, "r²SCAN": 4.2}, "relaxation_volume_with_the_Fermi_level_at_the_conduction_band_Å3": {"HSE06": -0.3, "DD-r²SCAN": -0.3, "r²SCAN": -0.1}, "slopes_of_the_formation_energy": {"meV_per_%_of_biaxial_strain": {"(0 0 1)": {"HSE06": -63, "DD-r²SCAN": -67, "r²SCAN": -61}, "(0 1 0)": {"HSE06": -29, "DD-r²SCAN": -28, "r²SCAN": -28}, "(1 0 0)": {"HSE06": -31, "DD-r²SCAN": -34, "r²SCAN": -29}}, "meV_per_%_of_strain_under_uniaxial_stress": {"[1 1 0], [1 -1 0]": {"HSE06": -25, "DD-r²SCAN": -27, "r²SCAN": -24}, "[1 0 -1]": {"HSE06": -1, "DD-r²SCAN": -1, "r²SCAN": -1}, "[1 0 1]": {"HSE06": -22, "DD-r²SCAN": -22, "r²SCAN": -21}, "[0 1 -1], [0 1 1]": {"HSE06": -12, "DD-r²SCAN": -14, "r²SCAN": -11}}}}], "levels": [{"transition": "(+1/0)", "above_the_valence_band_eV": {"HSE06": 4.58, "DD-r²SCAN": 5.38, "r²SCAN": 3.85}, "growth_of_its_distance_from_the_valence_band_meV_per_GPa": {"HSE06": 3, "DD-r²SCAN": 4, "r²SCAN": 3}, "growth_of_its_distance_from_the_conduction_band_meV_per_GPa": {"HSE06": 26, "DD-r²SCAN": 26, "r²SCAN": 24}}, {"transition": "(0/-1)", "above_the_valence_band_eV": {"HSE06": 5.23, "DD-r²SCAN": 5.98, "r²SCAN": 4.39}, "growth_of_its_distance_from_the_valence_band_meV_per_GPa": {"HSE06": 14, "DD-r²SCAN": 13, "r²SCAN": 13}, "growth_of_its_distance_from_the_conduction_band_meV_per_GPa": {"HSE06": 15, "DD-r²SCAN": 16, "r²SCAN": 15}}], "agreement_of_the_methods": "Each of the defect's volumes and slopes has 3 methods. Of the 24 that aren't close to zero, they agree on every sign, and their range is a median 9% of the largest size. They agree on the order of the charges' volumes.", "series_in_HSE06": {"hydrostatic_pressure": {"volume_change_%": [-1.5, 0.0, 1.5], "pressure_GPa": [2.31, 0.0, -2.16], "band_gap_eV": [5.75, 5.685, 5.621], "charge_+1": {"change_in_formation_energy_meV": [18, 0, -30], "the_same_at_the_conduction_band_meV": [82, 0, -94], "mean_distance_from_an_empty_site_of_O_to_its_neighbours_Å": [2.345, 2.364, 2.383]}, "charge_0": {"change_in_formation_energy_meV": [25, 0, -35], "mean_distance_from_an_empty_site_of_O_to_its_neighbours_Å": [2.303, 2.321, 2.339]}, "charge_-1": {"change_in_formation_energy_meV": [55, 0, -65], "mean_distance_from_an_empty_site_of_O_to_its_neighbours_Å": [2.275, 2.292, 2.309]}, "(+1/0)_above_the_valence_band_eV": [4.583, 4.576, 4.571], "(0/-1)_above_the_valence_band_eV": [5.261, 5.231, 5.201]}, "biaxial_strain_on_(0 0 1)_unless_another_is_named": {"strain_%": [-2.0, -1.0, 0.0, 1.0, 2.0], "stress_GPa": [-4.82, -2.34, 0.0, 2.22, 4.31], "volume_change_per_unit_strain": 1.02, "band_gap_eV": [5.732, 5.714, 5.685, 5.617, 5.537], "rise_of_the_valence_top_beyond_its_mean_slope_meV": [33, 13, 0, 23, 56], "charge_+1": {"plane": ["(0 1 0)", "(0 1 0)", null, "(0 0 1)", "(0 0 1)"], "change_in_formation_energy_meV": [-6, 1, 0, -18, -45], "the_same_at_the_conduction_band_meV": [41, 30, 0, -87, -194], "mean_distance_from_an_empty_site_of_O_to_its_neighbours_Å": [2.349, 2.356, 2.364, 2.381, 2.398]}, "charge_0": {"plane": ["(1 0 0)", "(1 0 0)", null, "(0 0 1)", "(0 0 1)"], "change_in_formation_energy_meV": [-16, 0, 0, -47, -112], "mean_distance_from_an_empty_site_of_O_to_its_neighbours_Å": [2.296, 2.308, 2.321, 2.337, 2.354]}, "charge_-1": {"plane": ["(0 1 0)", "(0 1 0)", null, "(0 0 1)", "(0 0 1)"], "change_in_formation_energy_meV": [11, 12, 0, -92, -204], "mean_distance_from_an_empty_site_of_O_to_its_neighbours_Å": [2.278, 2.284, 2.292, 2.306, 2.322]}, "(+1/0)_above_the_valence_band_eV": [4.566, 4.575, 4.576, 4.548, 4.509], "(0/-1)_above_the_valence_band_eV": [5.257, 5.242, 5.231, 5.186, 5.139]}, "uniaxial_stress_along_[1 1 0]_unless_another_is_named": {"strain_%": [-1.0, 0.0, 1.0], "stress_GPa": [-1.86, 0.0, 1.8], "volume_change_per_unit_strain": 0.41, "band_gap_eV": [5.696, 5.685, 5.658], "rise_of_the_valence_top_beyond_its_mean_slope_meV": [5, 0, 8], "charge_+1": {"direction": ["[1 0 -1]", null, "[1 0 1]"], "change_in_formation_energy_meV": [-21, 0, -14], "the_same_at_the_conduction_band_meV": [-10, 0, -41], "mean_distance_from_an_empty_site_of_O_to_its_neighbours_Å": [2.36, 2.364, 2.367]}, "charge_0": {"direction": ["[0 1 -1]", null, "[1 1 0]"], "change_in_formation_energy_meV": [2, 0, -18], "mean_distance_from_an_empty_site_of_O_to_its_neighbours_Å": [2.316, 2.321, 2.327]}, "charge_-1": {"direction": ["[1 0 -1]", null, "[1 1 0]"], "change_in_formation_energy_meV": [-6, 0, -36], "mean_distance_from_an_empty_site_of_O_to_its_neighbours_Å": [2.288, 2.292, 2.298]}, "(+1/0)_above_the_valence_band_eV": [4.599, 4.576, 4.572], "(0/-1)_above_the_valence_band_eV": [5.224, 5.231, 5.213]}}, "run_times": ["HSE06 relaxation and search for lower states of the perfect supercell, in the DFT code (160 atoms): 39 s on one H200.", "HSE06 relaxation and search for lower states, in the DFT code, 3 runs (158 atoms): 43 to 58 s each on one H200.", "HSE06 relaxations and searches for lower states under strain of the perfect supercell, in the DFT code, 5 runs (160 atoms): 63 to 134 s each on one H200.", "HSE06 relaxations and searches for lower states under strain of the perfect supercell, in the DFT code, 3 runs (160 atoms): 72 to 123 s each on one H100.", "HSE06 relaxations and searches for lower states under strain, in the DFT code, 3 runs (158 atoms): 227 to 389 s each on one H200.", "DD-r²SCAN relaxation and search for lower states of the perfect supercell, in the DFT code (160 atoms): 51 s on one H200.", "DD-r²SCAN relaxation and search for lower states, in the DFT code, 3 runs (158 atoms): 64 to 174 s each on one H200.", "r²SCAN relaxation and search for lower states of the perfect supercell, in the DFT code (160 atoms): 117 s on 16 vCPUs (AMD EPYC).", "r²SCAN relaxation and search for lower states, in the DFT code, 3 runs (158 atoms): 354 to 1,880 s each on 16 vCPUs (AMD EPYC)."]}